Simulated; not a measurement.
{"property": "energy of slip along a plane", "host": "InP", "host_structure": "zinc-blende", "slip": "slip by 1/2[1 -1 0] on (1 1 1), in the glide set", "series": ["The slip by 1/2[1 -1 0] on (1 1 1), in the glide set in zinc-blende crystals", "Slip in zinc-blende InP"], "definition": "It's the generalised stacking-fault energy: the excess over the perfect crystal, for each unit of area, as the crystal above a plane slips on that below. Its highest value is the unstable fault energy, and isn't a dislocation's Peierls barrier. On the straight path the atoms and the cell relax only along the normal. Its second half mirrors its first. On the free path they also relax sideways, at right angles to the vector. No atom relaxes along the vector, and the plane keeps its smallest cell, so a lower route may exist.", "method": "r²SCAN, with plane waves and PAW, in a leaning periodic cell of 12 atoms with no vacuum, and one slip plane in its 20 Å. The learned potential PET-MAD mapped 165 shifts, up to 1.5 Å to either side of the straight path. Its lowest route gave the free path's starts. The plane waves faded out smoothly about a cutoff of 360 eV, with Gaussian smearing of 0.05 eV, and energies are taken to zero width. It was relaxed on 7×7×1 (generalised) k-points, and its energy is on 11×11×1 (generalised). The DFT code's search for lower electronic states ran on each final structure, and included magnetic ones. HSE06, PBEsol and LDA repeated the highest points as single points on r²SCAN's structures, at 300, 300 and 300 eV. The structures were scaled by 0.995 for PBEsol and 0.987 for LDA, which brings the pure host to that functional's own volume. HSE06 took the coarser mesh, and its energies add r²SCAN's change from that to the finer one. There is no spin–orbit coupling, and no vibration or temperature. Neighbours are listed out to 3.12 Å, or to 1.22 times the nearest one's distance if that is more.", "known_errors": "The energy of slip hasn't been checked against measurements. Cells half as long again moved six curves' tops by 0.3% on average. A search on a wider grid, with about four times the points, found no lower unbroken path for any of 20 curves drawn at random.", "doubts": ["Some of these results are doubtful; see the notes after them."], "geometry_r2SCAN": {"vector_in_the_printed_cells_ang": [2.088, -3.617, 0.0], "its_length_ang": 4.177, "gap_between_the_atomic_planes_ang": 0.853}, "straight_path": {"highest_energy_mJ_per_m2": {"r2SCAN": 3247, "HSE06": 3344, "PBEsol": 3126, "LDA": 3265}, "agreement": "The methods agree on the sign. They span 218, or 7% of their mean size.", "its_share_of_the_vector": 0.5, "steepest_slope_r2SCAN_GPa": 29.19, "curve_r2SCAN": {"share_of_the_vector": [0.062, 0.125, 0.188, 0.25, 0.312, 0.375, 0.438, 0.5], "energy_mJ_per_m2": [264, 922, 1670, 2291, 2741, 3036, 3198, 3247], "restoring_stress_GPa": [19.4, 28.94, 27.01, 20.19, 14.01, 8.62, 3.99, 0.0], "expansion_along_the_normal_ang": [0.06, 0.23, 0.43, 0.62, 0.75, 0.86, 0.93, 0.95], "gap_on_the_mesh_eV": [1.39, 0.74, 0.2, 0.09, 0.09, 0.0, 0.0, 0.0], "shortest_distance_across_the_plane_ang": ["P–In 2.38", "P–In 2.28", "P–In 2.24", "P–In 2.23", "P–In 2.22", "P–In 2.23", "P–In 2.23", "P–In 2.24"]}, "at_the_highest_point_r2SCAN": {"on_the_coarser_mesh_mJ_per_m2": 3239, "nearest_inequivalent_atoms": [{"element": "P", "height_ang": -4.32, "neighbours_ang": "1 In at 2.546, 3 In at 2.561", "bader_charge_e": -0.95}, {"element": "In", "height_ang": -3.45, "neighbours_ang": "1 P at 2.511, 3 P at 2.561", "bader_charge_e": 1.01}, {"element": "P", "height_ang": -0.94, "neighbours_ang": "1 In at 2.238, 1 In at 2.511", "bader_charge_e": -0.77}, {"element": "In", "height_ang": 0.94, "neighbours_ang": "1 P at 2.238, 1 P at 2.491", "bader_charge_e": 0.68}, {"element": "P", "height_ang": 3.43, "neighbours_ang": "1 In at 2.491, 3 In at 2.566", "bader_charge_e": -0.94}, {"element": "In", "height_ang": 4.31, "neighbours_ang": "1 P at 2.540, 3 P at 2.566", "bader_charge_e": 0.96}], "cell_ang": [[4.177, 0.0, 0.0], [2.088, 3.617, 0.0], [-1.044, 1.809, 21.416]], "atoms_ang": ["In 2.088 1.206 0.508", "P 2.088 1.206 3.050", "In 4.177 2.411 3.921", "P 4.177 2.411 6.467", "In 2.088 3.617 7.329", "P 2.088 3.617 9.840", "In 1.044 3.014 11.725", "P 1.044 3.014 14.216", "In 3.133 4.220 15.093", "P 3.133 4.220 17.633", "In 3.133 1.809 18.511", "P 3.133 1.809 21.051"]}}, "free_path": {"highest_energy_mJ_per_m2": {"r2SCAN": 1105, "HSE06": 1111, "PBEsol": 1105, "LDA": 1166}, "agreement": "The methods agree on the sign. They span 61, or 5% of their mean size.", "its_share_of_the_vector": 0.25, "curve_r2SCAN": {"share_of_the_vector": [0.062, 0.125, 0.188, 0.25, 0.312, 0.375, 0.438, 0.5, 0.562, 0.625, 0.688, 0.75, 0.812, 0.875, 0.938], "energy_mJ_per_m2": [239, 678, 995, 1105, 1001, 689, 255, 19.3, 255, 689, 1001, 1105, 995, 678, 239], "restoring_stress_GPa": [15.86, 15.66, 8.31, 0.12, -8.06, -15.44, -15.67, 0.0, 15.67, 15.44, 8.06, -0.13, -8.31, -15.66, -15.86], "expansion_along_the_normal_ang": [0.06, 0.16, 0.25, 0.27, 0.25, 0.17, 0.07, 0.02, 0.07, 0.17, 0.25, 0.27, 0.25, 0.16, 0.06], "move_to_the_side_ang": [-0.08, -0.25, -0.46, -0.65, -0.8, -0.98, -1.13, -1.19, -1.13, -0.98, -0.8, -0.65, -0.46, -0.25, -0.08], "gap_on_the_mesh_eV": [1.39, 0.92, 0.68, 0.61, 0.69, 0.94, 1.39, 1.7, 1.39, 0.94, 0.69, 0.61, 0.68, 0.92, 1.39], "shortest_distance_across_the_plane_ang": ["P–In 2.42", "P–In 2.38", "P–In 2.38", "P–In 2.40", "P–In 2.38", "P–In 2.38", "P–In 2.42", "P–In 2.56", "P–In 2.42", "P–In 2.38", "P–In 2.38", "P–In 2.40", "P–In 2.38", "P–In 2.38", "P–In 2.42"]}, "at_the_highest_point_r2SCAN": {"on_the_coarser_mesh_mJ_per_m2": 1104, "nearest_inequivalent_atoms": [{"element": "P", "height_ang": -3.97, "neighbours_ang": "1 In at 2.548, 1 In at 2.556, 2 In at 2.561", "bader_charge_e": -0.97}, {"element": "In", "height_ang": -3.12, "neighbours_ang": "1 P at 2.522, 1 P at 2.556, 2 P at 2.561", "bader_charge_e": 1.0}, {"element": "P", "height_ang": -0.59, "neighbours_ang": "2 In at 2.403, 1 In at 2.522", "bader_charge_e": -0.98}, {"element": "In", "height_ang": 0.59, "neighbours_ang": "2 P at 2.403, 1 P at 2.530", "bader_charge_e": 0.94}, {"element": "P", "height_ang": 3.12, "neighbours_ang": "1 In at 2.530, 3 In at 2.560", "bader_charge_e": -0.97}, {"element": "In", "height_ang": 3.98, "neighbours_ang": "1 P at 2.548, 3 P at 2.560", "bader_charge_e": 0.98}], "cell_ang": [[4.177, 0.0, 0.0], [2.088, 3.617, 0.0], [-0.04, -1.229, 20.732]], "atoms_ang": ["In 2.120 1.224 0.355", "P 2.120 1.224 2.903", "In 4.209 2.430 3.764", "P 4.199 2.424 6.312", "In 4.196 0.011 7.169", "P 4.169 -0.005 9.691", "In 2.080 -0.005 10.879", "P 2.077 -0.006 13.410", "In 4.163 1.198 14.268", "P 4.169 1.202 16.816", "In 2.081 2.407 17.678", "P 2.080 2.407 20.226"]}}, "perfect_crystal_r2SCAN": {"space_group": "F-43m (216)", "unstrained_cell_to_which_the_indices_refer": {"a_ang": 5.907, "b_ang": 5.907, "c_ang": 5.907, "alpha": 90.0, "beta": 90.0, "gamma": 90.0}, "bulk_modulus_at_fixed_shape_and_sites_GPa": 68, "unstrained_gap_eV": 1.03, "atoms": [{"element": "In", "neighbours_ang": "4 P at 2.558", "bader_charge_e": 0.98}, {"element": "P", "neighbours_ang": "4 In at 2.558", "bader_charge_e": -0.98}]}, "notes_on_the_results": {"doubts": ["In HSE06 the DFT code warned of gap_may_close. That is a numerical caution on a cell with little or no gap, and not a finding."]}, "run_times": ["r²SCAN relaxation of the perfect crystal, in the DFT code (2 atoms): 7 s on 8 vCPUs (AMD EPYC).", "a search of paths of slip on the learned potential PET-MAD (8 atoms): 22 s on 16 vCPUs (AMD EPYC).", "r²SCAN single points of the perfect crystal, in the DFT code (12 atoms): 14 s on 8 vCPUs (AMD EPYC).", "r²SCAN relaxations and single points along a slip, in the DFT code, 3 runs (12 atoms): 52 to 548 s each on 16 vCPUs (Intel Xeon, Intel Xeon 6975P-C).", "HSE06 single points on r²SCAN's structures, in the DFT code (12 atoms): 103 s on 16 vCPUs (Intel Xeon).", "PBEsol search for the perfect crystal's volume, in the DFT code (2 atoms): 4 s on 8 vCPUs (AMD EPYC).", "PBEsol single points on r²SCAN's structures, in the DFT code (12 atoms): 51 s on 16 vCPUs (Intel Xeon 6975P-C).", "LDA search for the perfect crystal's volume, in the DFT code (2 atoms): 4 s on 8 vCPUs (AMD EPYC).", "LDA single points on r²SCAN's structures, in the DFT code (12 atoms): 44 s on 16 vCPUs (Intel Xeon 6975P-C)."]}